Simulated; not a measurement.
{"formula": "Y2Ir5B2", "space_group": "R-3m", "property": "plasma frequency and Fermi velocity", "method": {"name": "r²SCAN", "program": "The DFT code and BoltzTraP2 26.3.1", "known_error": "In our tests on 28 metals, its plasma frequencies missed the measured ones by 13% in the median and were mostly too high, most of all in the magnets Fe and FeSn, at 1.7 and 2.6 times the measured."}, "notes": ["BoltzTraP2 interpolated the bands from 1572 irreducible k-points. The sums over the Fermi surface are at 300 K, without spin–orbit coupling. The plasma frequency is Drude's, unscreened. All electrons are taken to have one mean free path λ, which isn't calculated. Correlations that make electrons heavier are left out."], "structure": {"cell": {"a": 5.433, "c": 31.605}, "sites": [["Y", "6c", 0, 0, 0.3483], ["Y", "6c", 0, 0, 0.4503], ["Ir", "3a", 0, 0, 0], ["Ir", "9d", 0.5, 0, 0.5], ["Ir", "18h", 0.1643, 0.8357, 0.9296], ["B", "6c", 0, 0, 0.1175], ["B", "6c", 0, 0, 0.2163]], "relaxed_in": "r²SCAN", "starting_structure": "a guess, made by putting other elements into another crystal's structure, and relaxing or resizing it with learned potentials"}, "values": {"plasma_frequency_eV": 2.09, "rms_fermi_velocity_1e5_m_per_s": 2.7, "resistivity_times_mean_free_path_1e-16_ohm_m2": 33.7, "lowest_plasma_frequency_eV": 1.88, "highest_plasma_frequency_eV": 2.46, "resistivity_times_mean_free_path_along_best_axis_1e-16_ohm_m2": 24.4, "resistivity_times_mean_free_path_along_worst_axis_1e-16_ohm_m2": 41.7}, "ground_state": {"method": "r²SCAN", "program": "dft", "energy_above_hull_meV_per_atom": 0, "magnetic_order": "none"}, "notes_on_the_results": {"notes": ["The plasma frequency is 1.88 eV in the ab plane and 2.46 along c, with a root mean square of 2.09. On their own k-mesh, these sums have 0.34 states per eV and atom at the Fermi level.", "The resistivity times λ is 41.7 × 10⁻¹⁶ Ω m² in the ab plane and 24.4 along c, with a harmonic mean of 33.7."]}, "run_times": {"this_property": ["r²SCAN single point with band energies, 10 runs (18 atoms, 196 k-points): from 10 s (bands at 42 k-points) to 1.7 min (bands at 320 k-points) on 16 vCPUs (Intel Xeon), summing to 8.8 min.", "BoltzTraP2, band interpolation and Boltzmann transport, 5 runs (18 atoms, 8 bands): from 3 s (42 irreducible k-points) to 19 s (1,572 irreducible k-points) on 4 vCPUs (AMD EPYC), summing to 34 s.", "Together these used 2.4 vCPU-hours."]}}